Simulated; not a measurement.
{"formula": "CsAgPuSe3", "space_group": "Cmcm", "property": "magnetic ordering temperature, exchange couplings and magnons", "method": {"name": "r²SCAN+rVV10 fit to collinear orders' energies, with a classical Monte Carlo", "program": "The DFT code and UppASD 6.0.2", "known_error": "Our tests had too few crystals with such spins to give its error."}, "notes": ["These values belong to the calculated collinear order, which may well not be the real one, and another order would have others.", "The couplings are from the energies of collinear orders, with the relaxed crystal held. 12 runs were made, in cells of up to 24 atoms. The k-meshes have 32 to 81 points.", "The Curie–Weiss temperature is much rougher than an ordering temperature, and can have the wrong sign where couplings compete.", "With the same couplings, quantum spins S would have mean-field and Curie–Weiss temperatures (S + 1)/S times as large as these classical ones.", "The remaining notes are on the crystal's structure and ground state.", "A partly filled 5f shell has several states in r²SCAN, and a calculation can end in one that is up to 0.1 eV per atom above the lowest, with another gap and another ranking of the magnetic orders.", "r²SCAN puts the filled 5f levels of plutonium too high and the empty ones too low, so the real gap may be much wider than r²SCAN's.", "r²SCAN+rVV10 can choose the wrong magnetic order, or give one to a crystal that really has none."], "caution": "Some of these results are doubtful; see the notes after them.", "values": {"neel_temperature_K": null}, "structure": {"cell": {"a": 4.26, "b": 15.513, "c": 10.848}, "sites": [["Cs", "4c", 0, 0.2547, 0.25], ["Ag", "4c", 0, 0.5426, 0.25], ["Pu", "4a", 0, 0, 0], ["Se", "4c", 0, 0.9412, 0.25], ["Se", "8f", 0, 0.3804, 0.5387]], "relaxed_in": "r²SCAN+rVV10", "starting_structure": "a guess, made by putting other elements into another crystal's structure, and relaxing or resizing it with learned potentials"}, "ground_state": {"method": "r²SCAN+rVV10", "program": "dft", "energy_above_hull_meV_per_atom": 0, "magnetic_order": "antiferromagnetic", "kind_of_order_is_decided_in_this_method": false}, "notes_on_the_results": {"notes": ["Because of the f moments of Pu, none of the figures below is given as a value.", "They are fitted to E = −Σ J e·e over pairs of unit vectors, so a positive J favours parallel spins. There are 4 couplings, out to 8.0 Å, which take in those of longer bonds. The model lacks a coupling between spins two steps apart along a row of neighbours, at 8.5 Å, which no order in a merely doubled cell can show. The fit misses the energies by 0.21 meV per spin, where those energies span 36 meV per spin. The spins are Pu 4.0 μB, by the orders' net moments. Spin–orbit coupling is left out, and the functional describes the f moments of Pu badly, so what follows may be far from the truth.", "The chief couplings in meV, each with the first atom's number of such neighbours and how their spins lie: Pu–Pu +8.7 (2 at 4.26 Å, parallel), +9.0 (2 at 5.42 Å, parallel), +0.46 (4 at 6.90 Å, parallel), −0.14 (4 at 8.04 Å, opposed).", "All of one atom's couplings add up to: Pu +37.8 meV. In such a sum each counts as positive where it favours this order. In the model, parallel spins lie 0.55 meV per spin above this order, with the structure held.", "In the model this order is stable against every small turn, so no spiral, canting or other order lies lower. But the coupling that the model lacks, two steps along a row, can turn such an order into a spiral, and usually lowers the ordering temperature. So a spiral isn't ruled out for the crystal.", "In a classical Monte Carlo (UppASD) it orders at 80 K, against 146 K in mean field. In one direction its order has next to no stiffness, since its layers or chains are hardly coupled or since couplings cancel, and a lone layer or chain of such spins never quite orders. So the Monte Carlo's figure is only an estimate: the temperature at which the order spreads across the finite sample that was simulated, or across one of its layers. Whether and where the real crystal orders would depend on its anisotropy and on quantum fluctuations, which are left out. The Curie–Weiss temperature is +142 K for these classical spins.", "Magnons, by UppASD's linear spin-wave theory without anisotropy: their band is 36 meV wide, and long waves travel at 1.4 km/s in the fastest direction and 0.32 in the slowest.", "The remaining notes are on the crystal's structure and ground state.", "The ground state's moments on plutonium are the spins alone, without the orbital moments that spin–orbit coupling brings. The real moments on plutonium, and their order, may be quite different, or they may vanish.", "The magnetic order is undecided, since the lowest states are too close to rank with confidence.", "The ground state's band edges weren't searched for again with spin–orbit coupling, so its gap with that may be too wide."]}, "run_times": {"this_property": ["r²SCAN+rVV10 single point, 12 runs (spin-polarised): from 70 s (12 atoms, 81 k-points) to 3.0 min (24 atoms, 32 k-points) on 16 vCPUs (Intel Xeon), summing to 25 min.", "UppASD, classical Heisenberg Monte Carlo temperature scan with the model's ground state and spin waves (4 spins and 24 couplings per cell, supercells of some thousands of spins): 64 s on 16 vCPUs (AMD EPYC).", "Together these used 7.0 vCPU-hours."]}}